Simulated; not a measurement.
{"formula": "NaSr2GaP3", "space_group": "C2/m", "property": "orbital make-up of the electronic states", "method": {"name": "r²SCAN, with Löwdin's projections of the states", "program": "our DFT code", "known_error": "In our tests on 61 crystals, our DFT code and VASP agreed within 0.05 eV on a centre and 1 point on a share nine times in ten, but another choice of orbitals often changes a share by 10 to 60% of itself, and typically moves a centre by 0.1 eV, or by 0.3 for an early metal's d and 0.7 for a metal's p."}, "notes": ["Our DFT code projects the states on free atoms' orbitals, made orthogonal by Löwdin's method, and our own script averages over energy, so counts and shares are approximate.", "A shell's centre is the mean energy of the middle 80% of its filled states, over all its element's atoms, and its marks are the means around their 10% and 90% points. Its count includes its share of the bonds, so a formally empty shell has one too.", "Energies are from the valence-band top, and states are counted down to −17 eV. A shell may have gaps between its marks, so its centre is a mean and needn't be a level. Weight in a distant band can pull a mark far out, and the centre too.", "The shares of the highest filled and the lowest empty state are means over any states that are degenerate with them. Those within 0.3 eV can differ, since a flatter band nearby can outweigh that state.", "The rest of the states lies in shells that aren't named, such as most elements' outer s, or in no orbital, as between the atoms. Most metals' empty p shells aren't projected on, so their neighbours' counts and shares take in part of that weight.", "The empty d shell of Sr is projected on for the shares, and not for the counts.", "The d shell of Sr is wide enough to take in part of the neighbours' states, so its weight in the filled states can be too high."], "structure": {"cell": {"a": 13.446, "b": 9.036, "c": 11.537, "beta": 106.38}, "sites": [["Na", "4g", 0, 0.206, 0], ["Na", "4i", 0.1464, 0, 0.2301], ["Sr", "4e", 0.25, 0.25, 0], ["Sr", "4f", 0.25, 0.25, 0.5], ["Sr", "8j", 0.029, 0.2765, 0.6857], ["Ga", "4i", 0.1932, 0, 0.7305], ["Ga", "4i", 0.4086, 0, 0.8803], ["P", "4i", 0.0856, 0, 0.5094], ["P", "4i", 0.0879, 0, 0.8646], ["P", "4i", 0.4102, 0, 0.0944], ["P", "4i", 0.4128, 0, 0.487], ["P", "8j", 0.185, 0.2958, 0.2297]], "relaxed_in": "r²SCAN", "starting_structure": "a guess, made by putting other elements into another crystal's structure, and relaxing or resizing it with learned potentials"}, "values": {"filled_shells": {"Ga 4s": {"electrons_per_atom": 1.0, "centre_eV": -7.69, "lower_mark_eV": -11.9, "upper_mark_eV": -4.7}, "Ga 4p": {"electrons_per_atom": 2.0, "centre_eV": null, "lower_mark_eV": null, "upper_mark_eV": -2.1}, "P 3p": {"electrons_per_atom": 4.4, "centre_eV": -2.33, "lower_mark_eV": -4.9, "upper_mark_eV": -0.9}}, "shares_within_0.3_eV_of_the_valence_band_top_percent": {"P 3p": 81, "Sr 4d": 15, "the rest": 4}, "shares_within_0.3_eV_of_the_conduction_band_bottom_percent": {"Sr 4d": 50, "P 3p": 27, "Ga 4p": 3, "Ga 4s": 1, "the rest": 20}, "shares_of_the_highest_filled_state_percent": {"P 3p": 88, "Sr 4d": 9, "the rest": 3}, "shares_of_the_lowest_empty_state_percent": {"Sr 4d": 53, "P 3p": 25, "Ga 4p": 2, "Ga 4s": 1, "the rest": 20}}, "ground_state": {"method": "r²SCAN", "program": "our DFT code", "energy_above_hull_meV_per_atom": 0, "magnetic_order": "none"}, "notes_on_the_results": {"notes": ["Part of Ga 4p lies far down, among the s bands, which pull its lower mark down to −10.5 eV, and can pull its centre too, which comes out at −5.43 eV, so neither is given as a value.", "The remaining notes are on the crystal's structure and ground state.", "At its size, the gap in r²SCAN is typically 20 to 40% too narrow, by our tests, and can be under half the real one."]}, "run_times": {"this_property": ["Our DFT code, r²SCAN single point with density of states, 2 runs (28 atoms, 48 k-points, 320-point k-mesh for the density of states): 89 s to 1.7 min each on 16 vCPUs (Intel Xeon).", "Of these, the runs added for the analysis of the shells (methods run: r²SCAN) used 27 vCPU-minutes.", "Of these, the runs added for the analysis of the band edges (methods run: r²SCAN) used 24 vCPU-minutes.", "A calculation may also rest on runs that weren't added for it."]}}